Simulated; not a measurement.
{"formula": "Ta2Pt", "space_group": "Fmmm", "property": "Bader charges", "method": {"name": "r²SCAN, with Bader's analysis of the density", "program": "our DFT code", "known_error": "In our tests on over 100 crystals, our DFT code's and VASP's mean charges of an element differed by 0.01 e in the median, and by about 0.3 e at most, in perchlorates, where our DFT code's match a calculation with all the electrons."}, "notes": ["A Bader charge is not an oxidation state: in a salt it's usually smaller, and in an alloy it also counts how the atoms share the space.", "Our own script averages the atoms' charges, and gives any maximum of the density on a bond between two like atoms of a non-metal or metalloid to those atoms.", "Electrons between the atoms, as in an electride, count as an atom's unless the density has a maximum there.", "The values leave out spin–orbit coupling."], "caution": "The crystal's structure or ground state is in some doubt; see the notes after the results.", "values": {"mean_charges_e": {"Ta": 0.59, "Pt": -1.17}, "mean_basin_volumes_Å3": {"Ta": 15.7, "Pt": 19.1}}, "structure": {"cell": {"a": 3.818, "b": 4.16, "c": 12.739}, "sites": [["Ta", "8i", 0, 0, 0.3384], ["Pt", "4a", 0, 0, 0]], "relaxed_in": "r²SCAN", "starting_structure": "a guess, made by putting other elements into a structure that a learned potential had relaxed, and scaling its cell"}, "ground_state": {"method": "r²SCAN", "program": "our DFT code", "energy_above_hull_meV_per_atom": 70, "magnetic_order": "none"}, "notes_on_the_results": {"notes": ["The remaining notes are on the crystal's structure and ground state.", "Another structure of this formula, one built by analogy with a form of Nb₂Pt, in space group P4_2/mnm, lies 65 meV per atom below the crystal."]}, "run_times": {"this_property": ["Our DFT code, r²SCAN single point with Bader charges (3 atoms, 4,608 k-points): 24 s on 4 vCPUs (AMD EPYC)."]}}